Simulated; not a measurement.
{"formula": "Hf2Ta3Ru", "space_group": "P6_3/mmc", "property": "Bader charges", "method": {"name": "r²SCAN, with Bader's analysis of the density", "program": "our DFT code", "known_error": "In our tests on over 100 crystals, our DFT code's and VASP's mean charges of an element differed by 0.01 e in the median, and by about 0.3 e at most, in perchlorates, where our DFT code's match a calculation with all the electrons."}, "notes": ["A Bader charge is not an oxidation state: in a salt it's usually smaller, and in an alloy it also counts how the atoms share the space.", "Our own script averages the atoms' charges, and gives any maximum of the density on a bond between two like atoms of a non-metal or metalloid to those atoms.", "Electrons between the atoms, as in an electride, count as an atom's unless the density has a maximum there.", "The values leave out spin–orbit coupling."], "values": {"mean_charges_e": {"Hf": 1.29, "Ta": -0.21, "Ru": -1.96}, "mean_basin_volumes_Å3": {"Hf": 15.8, "Ta": 19.6, "Ru": 23.1}}, "structure": {"cell": {"a": 5.574, "c": 8.438}, "sites": [["Hf", "4f", "1/3", "2/3", 0.0614], ["Ta", "6h", 0.8317, 0.6634, 0.25], ["Ru", "2a", 0, 0, 0]], "relaxed_in": "r²SCAN", "starting_structure": "a guess, made by putting other elements into another crystal's structure, and relaxing or resizing it with learned potentials"}, "ground_state": {"method": "r²SCAN", "program": "our DFT code", "energy_above_hull_meV_per_atom": 8, "magnetic_order": "none"}, "run_times": {"this_property": ["Our DFT code, r²SCAN single point with Bader charges (12 atoms, 486 k-points): 37 s on 4 vCPUs (AMD EPYC)."]}}